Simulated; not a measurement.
{"formula": "Ba2Rh2Ir3B4", "space_group": "Fmmm", "property": "plasma frequency and Fermi velocity", "method": {"name": "r²SCAN", "program": "The DFT code and BoltzTraP2 26.3.1", "known_error": "In our tests on 28 metals, its plasma frequencies missed the measured ones by 13% in the median and were mostly too high, most of all in the magnets Fe and FeSn, at 1.7 and 2.6 times the measured."}, "notes": ["BoltzTraP2 interpolated the bands from 636 irreducible k-points. The sums over the Fermi surface are at 300 K, without spin–orbit coupling. The plasma frequency is Drude's, unscreened. All electrons are taken to have one mean free path λ, which isn't calculated. Correlations that make electrons heavier are left out."], "structure": {"cell": {"a": 5.61, "b": 10.45, "c": 11.308}, "sites": [["Ba", "8i", 0, 0, 0.3565], ["Rh", "8e", 0.25, 0.25, 0], ["Ir", "4a", 0, 0, 0], ["Ir", "8f", 0.25, 0.25, 0.25], ["B", "16m", 0, 0.1649, 0.1282]], "relaxed_in": "r²SCAN", "starting_structure": "a guess, made by putting other elements into another crystal's structure, and relaxing or resizing it with learned potentials"}, "values": {"plasma_frequency_eV": 3.15, "rms_fermi_velocity_1e5_m_per_s": 4.16, "resistivity_times_mean_free_path_1e-16_ohm_m2": 23.5, "lowest_plasma_frequency_eV": 2.62, "highest_plasma_frequency_eV": 3.59, "resistivity_times_mean_free_path_along_best_axis_1e-16_ohm_m2": 18.8, "resistivity_times_mean_free_path_along_worst_axis_1e-16_ohm_m2": 30.5}, "ground_state": {"method": "r²SCAN", "program": "dft", "energy_above_hull_meV_per_atom": 0, "magnetic_order": "none"}, "notes_on_the_results": {"notes": ["The plasma frequency is 3.59 eV along c, 3.16 along a and 2.62 along b, with a root mean square of 3.15. On their own k-mesh, these sums have 0.33 states per eV and atom at the Fermi level.", "The resistivity times λ is 18.8 × 10⁻¹⁶ Ω m² along c, 23.8 along a and 30.5 along b, with a harmonic mean of 23.5."]}, "run_times": {"this_property": ["r²SCAN single point with band energies, 5 runs (11 atoms, 256 k-points): from 9 s (bands at 99 k-points) to 21 s (bands at 636 k-points) on 16 vCPUs (AMD EPYC), summing to 81 s.", "BoltzTraP2, band interpolation and Boltzmann transport, 3 runs (11 atoms, 4 bands): from 5 s (99 irreducible k-points) to 8 s (636 irreducible k-points) on 4 vCPUs (AMD EPYC), summing to 18 s.", "Together these used 23 vCPU-minutes."]}}